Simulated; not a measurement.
{"formula": "La6Mg23Se", "space_group": "Fm-3m", "property": "plasma frequency and Fermi velocity", "method": {"name": "r²SCAN", "program": "The DFT code and BoltzTraP2 26.3.1", "known_error": "In our tests on 28 metals, its plasma frequencies missed the measured ones by 13% in the median and were mostly too high, most of all in the magnets Fe and FeSn, at 1.7 and 2.6 times the measured."}, "notes": ["BoltzTraP2 interpolated the bands from 511 irreducible k-points. The sums over the Fermi surface are at 300 K, without spin–orbit coupling. The plasma frequency is Drude's, unscreened. All electrons are taken to have one mean free path λ, which isn't calculated. Correlations that make electrons heavier are left out."], "values": {"plasma_frequency_eV": 1.88, "rms_fermi_velocity_1e5_m_per_s": 2.21, "resistivity_times_mean_free_path_1e-16_ohm_m2": 34.9}, "structure": {"cell": {"a": 14.634}, "sites": [["La", "24e", 0.2919, 0, 0], ["Mg", "4a", 0, 0, 0], ["Mg", "24d", 0, 0.25, 0.25], ["Mg", "32f", 0.1227, 0.1227, 0.1227], ["Mg", "32f", 0.3274, 0.3274, 0.3274], ["Se", "4b", 0.5, 0.5, 0.5]], "relaxed_in": "r²SCAN", "starting_structure": "a guess, made by putting other elements into another crystal's structure, and relaxing or resizing it with learned potentials"}, "ground_state": {"method": "r²SCAN", "program": "dft", "energy_above_hull_meV_per_atom": 0, "magnetic_order": "none"}, "notes_on_the_results": {"notes": ["On their own k-mesh, these sums have 0.73 states per eV and atom at the Fermi level."]}, "run_times": {"this_property": ["r²SCAN single point with band energies, 11 runs (30 atoms, 4×4×4 k-mesh): from 14 s (bands at 20 k-points) to 2.8 min (bands at 320 k-points) on 16 vCPUs, summing to 12 min.", "BoltzTraP2, band interpolation and Boltzmann transport, 6 runs (30 atoms, 12 bands): from 4 s (10 irreducible k-points) to 15 s (511 irreducible k-points) on 4 vCPUs (AMD EPYC), summing to 40 s.", "Together these used 3.4 vCPU-hours."]}}